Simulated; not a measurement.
{"formula": "Ag(NO3)2", "space_group": "P2_1/c", "property": "Bader charges", "method": {"name": "r²SCAN+rVV10, with Bader's analysis of the density", "program": "our DFT code", "known_error": "In our tests on over 100 crystals, our DFT code's and VASP's mean charges of an element differed by 0.01 e in the median, and by about 0.3 e at most, in perchlorates, where our DFT code's match a calculation with all the electrons."}, "notes": ["Sites are numbered by element in the order of the structure's list, and are given only where an element's atoms differ by 0.05 e or more.", "A Bader charge is not an oxidation state: in a salt it's usually smaller, and in an alloy it also counts how the atoms share the space.", "Our own script averages the atoms' charges, and gives any maximum of the density on a bond between two like atoms of a non-metal or metalloid to those atoms.", "The remaining notes are on the crystal's structure and ground state.", "Without a U, the gap in r²SCAN+rVV10 of a compound with moments on an open d shell can be several times too narrow.", "r²SCAN+rVV10 can choose the wrong magnetic order, or give one to a crystal that really has none."], "caution": "The crystal's structure or ground state is in some doubt; see the notes after the results.", "values": {"mean_charges_e": {"Ag": 1.1, "N": 0.9, "O": -0.48}, "charges_of_unlike_sites_e": {"O1": -0.5, "O2": -0.51, "O3": -0.45}, "mean_basin_volumes_Å3": {"Ag": 16.4, "N": 5.6, "O": 13.3}}, "structure": {"cell": {"a": 4.392, "b": 6.336, "c": 8.26, "beta": 108.83}, "sites": [["Ag", "2a", 0, 0, 0], ["N", "4e", 0.3088, 0.1845, 0.3295], ["O", "4e", 0.0336, 0.2069, 0.2173], ["O", "4e", 0.3751, 0.198, 0.9608], ["O", "4e", 0.5053, 0.058, 0.3141]], "relaxed_in": "r²SCAN+rVV10", "starting_structure": "a guess, made by putting other elements into another crystal's structure, and relaxing or resizing it with learned potentials"}, "ground_state": {"method": "r²SCAN+rVV10", "program": "our DFT code", "energy_above_hull_meV_per_atom": 0, "magnetic_order": "ferromagnetic", "kind_of_order_is_decided_in_this_method": false}, "notes_on_the_results": {"notes": ["The remaining notes are on the crystal's structure and ground state.", "The magnetic order is undecided, since the lowest states are too close to rank with confidence.", "The gap depends on the order: in r²SCAN+rVV10 and on the same k-points, another state, with opposed spins and no net moment, has a gap that is 0.26 eV wider."]}, "run_times": {"this_property": ["Our DFT code, r²SCAN+rVV10 single point with Bader charges (18 atoms, 192 k-points, spin-polarised): 35 s on 16 vCPUs (AMD EPYC)."]}}